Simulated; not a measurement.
{"material": "Fd-3m LaNi₂(110) on P2₁/c As₂Se₃(010)", "family": "metals on semiconductors and insulators", "design": {"substrate": "As2Se3", "film": "LaNi2", "fit": 1}, "method": "One abrupt interface between two stoichiometric slabs in vacuum, at 0 K, with the film strained to the substrate. Indices are on the axes of each space group's standard setting. Each crystal was relaxed beforehand in r²SCAN+rVV10 in VASP. The learned potential PET-MAD ranked its faces and endings, and with D3 chose the arrangement, and but for magnetic metals and some other magnets set the film's thinning and inner displacements and each slab's far face, which DFT holds as they are. r²SCAN+rVV10 in our DFT code (PAW, 480 eV, dipole correction) relaxed up to 6 Å on each side of the interface, and the same atoms of each slab alone, for up to three pairs of endings. The values are those of the pair with the highest work of separation less the cost of its two cuts, which is the potential's less what the bare slabs gain in DFT. Band edges are those of the unstrained bulk crystals in HSE06, plus any spin–orbit shift from r²SCAN in VASP, lined up by the atoms' potentials in each slab's middle, and followed to the interface along any field there.", "check_against_measurements": {"summary": "The barriers were compared with published measurements on 249 pairs, whatever face was measured and with a pair's two barriers related by its measured gap, and were 0.45 eV off for electrons and 0.53 for holes (root mean square), with the largest misses on wide gaps. Their differences between two substrates under one metal beat predicting none, though for electrons only narrowly without the gaps of over 5 eV, but those between two metals on one substrate didn't: they were 0.44 eV off against 0.38, though 70% of those measured at 0.2 eV or more had the right sign. The works were compared with those of 62 pairs, mostly from liquid drops on ceramics or glass and then raised by 28% (the median by which the solid metals' calculated surface energies exceed their liquids' measured surface tensions), and were 0.76 J/m² too high on average, most of all on nitrides, SiC and diamond, and their differences were worse than predicting none (1.04 against 0.54 J/m²). The dipole is unchecked. Where two metals' barriers were calculated to differ by 0.65 eV or more, the measured difference was typically a third of that, so a ranking of metals is the calculation's, and may not hold in real contacts. The 25 electron barriers that were calculated at 0.6 eV or less, with 1.5 eV or more for holes, were 0.5 eV too low on average. About a fifth of the library was added after this comparison: most of its magnets, ordered alloys and semimetals, every crystal of over 24 atoms, and those with Pr, Nd or a noble gas. Eleven electron barriers with those metals, seven of them Cr's, were then 0.77 eV off, or 0.43 without Cr on BN, which was 2.2 eV too low. Three more were stopped unfinished.", "properties": {"electron barrier": {"bar": "missed, with an error in a change of substrate of 0.63 eV, against a bar of 0.40 and 1.31 for predicting no change", "least_change_taken_as_resolved": "0.65 eV"}, "hole barrier": {"bar": "missed, with an error in a change of substrate of 0.80 eV, against a bar of 0.40 and 1.71 for predicting no change", "least_change_taken_as_resolved": "0.8 eV"}}, "failed": {"a barrier's change between two metals on one substrate": "an error of 0.44 eV, against a bar of 0.40 and 0.38 for predicting no change", "work of separation": "an error in a change of 1.04 J/m², against a bar of 0.45 and 0.54 for predicting no change"}}, "known_limit": "Against measurements of liquid metals on crystals with a gap, this method's works of separation did worse than predicting no change. They are those of ideal, clean faces, and can be many times the measured ones, above all on diamond, SiC and nitrides.", "warnings": ["Nothing tests how far the two crystals would react in time, or whether this interface could be grown. Other faces, endings or oxygen contents can give very different values."], "caution": "Some of these results are doubtful; see the notes after them.", "substrate": {"formula": "As2Se3", "space_group": "P2_1/c", "lattice_lengths_A": [4.306, 9.982, 12.828], "face": "(010)", "cells_in_the_ending": 1, "outer_planes_before_relaxing": "Se₂, As₂Se at 1.0 Å, As₂Se at 2.2 Å, Se₂ at 3.0 Å", "on_the_relaxed_bare_face": "each element's outermost atom lies at a depth of 0.0 Å for Se and 0.8 Å for As", "hse06_gap_eV": 1.96, "r2scan_rvv10_gap_without_spin_orbit_coupling_eV": 1.47, "spin_orbit_coupling_included": true, "bare_ionisation_energy_eV": 5.66, "bare_electron_affinity_eV": 3.69}, "film": {"formula": "LaNi2", "space_group": "Fd-3m", "lattice_lengths_A": [7.277, 7.277, 7.277], "face": "(110)", "cells_in_the_ending": 1, "outer_planes_before_relaxing": "Ni₂, La₂Ni₂ at 1.3 Å, Ni₂ at 2.6 Å", "on_the_relaxed_bare_face": "each element's outermost atom lies at a depth of 0.0 Å for La and 1.3 Å for Ni", "note": "The lattice lengths are the unstrained crystal's, and the bare levels the strained film's.", "bare_work_function_eV": 2.72}, "fit": "3 cells of LaNi₂(110) on 2 of As₂Se₃(010), with [1-1-2] along [100], in 104.4 Å² and 190 atoms; the film is strained by −3.1% and −4.1% in the plane and +4.9% along its normal", "values": {"electron_barrier_eV": 0.82, "hole_barrier_eV": 1.15, "work_of_separation_J_per_m2": 1.86, "shortest_distance_across_A": 2.24, "interface_dipole_eV": -1.79}, "standard_errors": {}, "definitions": {"electron_barrier_eV": "The substrate's conduction edge less the Fermi level.", "hole_barrier_eV": "The Fermi level less the substrate's valence edge.", "work_of_separation_J_per_m2": "The energy to part the interface into two relaxed slabs, with the film still strained.", "shortest_distance_across_A": "The shortest distance between an atom of the substrate and one of the film.", "interface_dipole_eV": "How far joining raises the film's levels against the substrate's, from where a common vacuum level puts them."}, "search": ["the learned potential PET-MAD, with D3's dispersion, relaxed 32 placings of 2 pairs of endings, and has a work of separation of 1.93 J/m² for this one", "As₂Se₃ ends, before relaxing and in one cell of its face, in Se₂, As₂Se at 1.0 Å, As₂Se at 2.2 Å, Se₂ at 3.0 Å", "LaNi₂ ends, before relaxing and in one cell of its face, in Ni₂, La₂Ni₂ at 1.3 Å, Ni₂ at 2.6 Å"], "other_endings": [], "bonding": "shortest distance across 2.24 Å (Ni–Se, the film's atom first); contacts within 1.17 times their covalent radii and 0.7 Å of both atoms' shortest: Ni–Se 11.5 per nm² at 2.24–2.76 Å, Ni–As 4.8 per nm² at 2.24–2.56 Å, La–Se 5.7 per nm² at 2.84–3.15 Å, La–As 1.0 per nm² at 3.14 Å", "structure": {"cell_A": [[8.613, 0.0, 0.0], [-0.109, 12.122, 0.0], [0.0, 0.0, 50.4]], "symbols": "Se Se As As Se Se As As Se Se Se Se As As Se Se As As Se Se Se Se As As Se Se As As Se Se Se Se As As Se Se As As Se Se Se Se As As Se Se As As Se Se Se Se As As Se Se As As Se Se Se Se As As Se Se As As Se Se Se Se As As Se Se As As Se Se Se Se As As Se Se As As Se Se Se Se As As Se Se As As Se Se La La Ni Ni Ni Ni La La Ni Ni Ni Ni La La Ni Ni Ni Ni La La Ni Ni Ni Ni La La Ni Ni Ni Ni La La Ni Ni Ni Ni La La Ni Ni Ni Ni La La Ni Ni Ni Ni La La Ni Ni Ni Ni La La Ni Ni Ni Ni La La Ni Ni Ni Ni La La Ni Ni Ni Ni La La Ni Ni Ni Ni La La Ni Ni Ni Ni La La Ni Ni Ni Ni", "substrate_atoms": 100, "positions_from_the_learned_potential_A": [[2.31, 10.37, 6.86], [2.38, 4.96, 7.02], [3.85, 12.05, 7.71], [3.94, 3.3, 7.85], [0.33, 7.64, 7.91], [2.53, 1.57, 8.85], [1.75, 9.35, 8.94], [1.75, 6.02, 9.06], [0.17, 11.0, 9.77], [0.22, 4.33, 9.94], [4.12, 7.92, 11.84], [4.18, 1.18, 12.13], [2.62, 6.2, 12.69], [2.61, 2.86, 12.91], [1.81, 10.65, 12.96], [4.01, 4.59, 13.92], [0.4, 8.92, 13.96], [0.52, 0.13, 14.18], [1.97, 7.25, 14.74], [2.02, 1.86, 15.03], [2.17, 10.26, 16.84], [2.23, 4.88, 17.12], [3.68, 11.99, 17.68], [3.8, 3.2, 17.9], [0.18, 7.53, 17.95], [2.39, 1.47, 18.91], [1.59, 9.26, 18.95], [1.58, 5.93, 19.17], [0.02, 10.94, 19.74], [0.07, 4.2, 20.02], [4.12, 7.92, 21.83], [4.18, 1.18, 22.11], [2.62, 6.2, 22.67], [2.61, 2.86, 22.89], [1.81, 10.65, 22.94], [4.01, 4.59, 23.9], [0.4, 8.92, 23.95], [0.52, 0.13, 24.16], [1.97, 7.25, 24.73], [2.02, 1.86, 25.01], [3.03, 10.11, 26.92], [2.65, 4.6, 27.65], [4.71, 11.71, 27.51], [3.71, 2.54, 28.11], [1.38, 7.55, 28.3], [2.23, 1.11, 29.44], [3.09, 9.05, 29.11], [2.1, 5.78, 29.86], [0.16, 10.7, 29.61], [8.55, 3.32, 30.53], [6.62, 10.37, 6.86], [6.69, 4.96, 7.02], [8.16, 12.05, 7.71], [8.25, 3.3, 7.85], [4.64, 7.64, 7.91], [6.84, 1.57, 8.85], [6.05, 9.35, 8.94], [6.05, 6.02, 9.06], [4.48, 11.0, 9.77], [4.52, 4.33, 9.94], [8.43, 7.92, 11.84], [8.48, 1.18, 12.13], [6.92, 6.2, 12.69], [6.91, 2.86, 12.91], [6.11, 10.65, 12.96], [8.32, 4.59, 13.92], [4.71, 8.92, 13.96], [4.82, 0.13, 14.18], [6.28, 7.25, 14.74], [6.33, 1.86, 15.03], [6.48, 10.26, 16.84], [6.53, 4.88, 17.12], [7.99, 11.99, 17.68], [8.1, 3.2, 17.9], [4.49, 7.53, 17.95], [6.7, 1.47, 18.91], [5.9, 9.26, 18.95], [5.89, 5.93, 19.17], [4.33, 10.94, 19.74], [4.38, 4.2, 20.02], [8.43, 7.92, 21.83], [8.48, 1.18, 22.11], [6.92, 6.2, 22.67], [6.91, 2.86, 22.89], [6.11, 10.65, 22.94], [8.32, 4.59, 23.9], [4.71, 8.92, 23.95], [4.82, 0.13, 24.16], [6.28, 7.25, 24.73], [6.33, 1.86, 25.01], [6.51, 10.45, 26.58], [7.38, 5.09, 27.54], [8.3, 11.78, 27.43], [0.1, 3.2, 27.87], [4.77, 7.24, 29.29], [7.03, 1.35, 28.42], [6.87, 8.51, 29.23], [7.29, 6.11, 29.8], [5.06, 11.03, 30.03], [5.04, 3.14, 30.04], [3.89, 0.41, 43.51], [3.27, 3.86, 43.54], [2.11, 6.16, 42.9], [0.69, 4.14, 42.9], [5.61, 2.22, 41.95], [1.56, 2.03, 41.96], [2.23, 4.58, 40.49], [7.79, 3.71, 40.49], [3.59, 2.12, 40.64], [5.0, 4.14, 40.63], [1.44, 2.12, 39.16], [5.73, 2.13, 39.17], [3.65, 0.58, 37.85], [3.53, 3.67, 37.85], [2.11, 6.16, 37.84], [0.7, 4.14, 37.84], [5.75, 2.12, 36.53], [1.46, 2.12, 36.54], [2.19, 4.69, 35.25], [7.81, 3.66, 35.24], [3.62, 2.14, 35.15], [4.97, 4.15, 35.11], [1.57, 2.01, 33.97], [5.73, 2.15, 33.88], [4.13, 0.78, 31.9], [3.18, 3.9, 32.22], [2.01, 6.21, 32.79], [0.65, 4.01, 32.95], [6.81, 1.74, 30.77], [1.49, 2.03, 31.48], [6.72, 4.45, 43.51], [6.1, 7.9, 43.54], [4.95, 10.2, 42.9], [3.53, 8.18, 42.9], [8.45, 6.26, 41.95], [4.4, 6.07, 41.96], [5.06, 8.62, 40.49], [2.01, 7.75, 40.49], [6.42, 6.16, 40.64], [7.84, 8.18, 40.63], [4.28, 6.16, 39.16], [-0.05, 6.18, 39.17], [6.48, 4.62, 37.85], [6.37, 7.71, 37.85], [4.95, 10.21, 37.84], [3.54, 8.18, 37.84], [8.54, 6.18, 36.51], [4.23, 6.19, 36.5], [4.99, 8.65, 35.17], [1.81, 7.89, 34.97], [6.36, 6.16, 35.12], [7.75, 8.17, 35.12], [4.27, 6.15, 33.81], [8.39, 6.18, 33.78], [6.38, 4.43, 32.32], [6.19, 7.73, 32.2], [5.05, 10.21, 32.68], [3.44, 8.27, 32.82], [0.29, 5.56, 31.24], [3.75, 6.57, 31.24], [0.94, 8.49, 43.51], [0.33, 11.94, 43.54], [7.89, 2.12, 42.9], [6.47, 0.1, 42.9], [2.67, 10.3, 41.95], [7.23, 10.11, 41.96], [8.01, 0.54, 40.49], [4.85, 11.79, 40.49], [0.64, 10.2, 40.64], [2.17, 0.1, 40.63], [7.11, 10.2, 39.16], [2.78, 10.22, 39.17], [0.7, 8.66, 37.85], [0.59, 11.75, 37.85], [7.89, 2.12, 37.84], [6.48, 0.1, 37.84], [2.81, 10.2, 36.52], [7.08, 10.2, 36.51], [8.0, 0.5, 35.15], [4.85, 11.8, 35.06], [0.64, 10.24, 35.14], [2.22, 0.09, 35.2], [7.28, 10.06, 33.7], [2.76, 10.38, 33.72], [0.87, 8.33, 31.29], [0.71, 11.68, 32.28], [8.0, 2.0, 32.81], [6.66, 0.03, 32.6], [3.25, 10.0, 31.2], [6.96, 10.17, 31.06]], "relaxed_positions_A": [[2.31, 10.37, 6.86], [2.38, 4.96, 7.02], [3.85, 12.05, 7.71], [3.94, 3.3, 7.85], [0.33, 7.64, 7.91], [2.53, 1.57, 8.85], [1.75, 9.35, 8.94], [1.75, 6.02, 9.06], [0.17, 11.0, 9.77], [0.22, 4.33, 9.94], [4.12, 7.92, 11.84], [4.18, 1.18, 12.13], [2.62, 6.2, 12.69], [2.61, 2.86, 12.91], [1.81, 10.65, 12.96], [4.01, 4.59, 13.92], [0.4, 8.92, 13.96], [0.52, 0.13, 14.18], [1.97, 7.25, 14.74], [2.02, 1.86, 15.03], [2.17, 10.26, 16.84], [2.23, 4.88, 17.12], [3.68, 11.99, 17.68], [3.8, 3.2, 17.9], [0.18, 7.53, 17.95], [2.39, 1.47, 18.91], [1.59, 9.26, 18.95], [1.58, 5.93, 19.17], [0.02, 10.94, 19.74], [0.07, 4.2, 20.02], [4.12, 7.92, 21.83], [4.18, 1.18, 22.11], [2.62, 6.2, 22.67], [2.61, 2.86, 22.89], [1.81, 10.65, 22.94], [4.01, 4.59, 23.9], [0.4, 8.92, 23.95], [0.52, 0.13, 24.16], [1.97, 7.25, 24.73], [2.02, 1.86, 25.01], [2.98, 10.09, 26.9], [2.56, 4.62, 27.67], [4.68, 11.68, 27.44], [3.69, 2.59, 28.1], [1.31, 7.54, 28.28], [2.23, 1.13, 29.41], [3.04, 9.03, 29.07], [2.1, 5.78, 29.88], [0.12, 10.75, 29.62], [8.55, 3.34, 30.5], [6.62, 10.37, 6.86], [6.69, 4.96, 7.02], [8.16, 12.05, 7.71], [8.25, 3.3, 7.85], [4.64, 7.64, 7.91], [6.84, 1.57, 8.85], [6.05, 9.35, 8.94], [6.05, 6.02, 9.06], [4.48, 11.0, 9.77], [4.52, 4.33, 9.94], [8.43, 7.92, 11.84], [8.48, 1.18, 12.13], [6.92, 6.2, 12.69], [6.91, 2.86, 12.91], [6.11, 10.65, 12.96], [8.32, 4.59, 13.92], [4.71, 8.92, 13.96], [4.82, 0.13, 14.18], [6.28, 7.25, 14.74], [6.33, 1.86, 15.03], [6.48, 10.26, 16.84], [6.53, 4.88, 17.12], [7.99, 11.99, 17.68], [8.1, 3.2, 17.9], [4.49, 7.53, 17.95], [6.7, 1.47, 18.91], [5.9, 9.26, 18.95], [5.89, 5.93, 19.17], [4.33, 10.94, 19.74], [4.38, 4.2, 20.02], [8.43, 7.92, 21.83], [8.48, 1.18, 22.11], [6.92, 6.2, 22.67], [6.91, 2.86, 22.89], [6.11, 10.65, 22.94], [8.32, 4.59, 23.9], [4.71, 8.92, 23.95], [4.82, 0.13, 24.16], [6.28, 7.25, 24.73], [6.33, 1.86, 25.01], [6.57, 10.45, 26.55], [7.32, 5.11, 27.56], [8.31, 11.84, 27.46], [-0.01, 3.17, 27.87], [4.75, 7.23, 29.24], [6.98, 1.34, 28.52], [6.84, 8.52, 29.24], [7.25, 6.11, 29.8], [5.0, 10.93, 29.88], [5.02, 3.24, 30.04], [3.91, 0.38, 43.55], [3.29, 3.82, 43.57], [2.13, 6.13, 42.94], [0.71, 4.11, 42.94], [5.63, 2.18, 41.99], [1.58, 2.0, 41.99], [2.25, 4.55, 40.52], [7.81, 3.67, 40.52], [3.6, 2.09, 40.67], [5.02, 4.11, 40.67], [1.46, 2.08, 39.19], [5.75, 2.1, 39.2], [3.66, 0.55, 37.88], [3.55, 3.64, 37.88], [2.13, 6.13, 37.88], [0.72, 4.11, 37.88], [5.77, 2.09, 36.55], [1.46, 2.1, 36.57], [2.21, 4.65, 35.27], [7.8, 3.64, 35.21], [3.64, 2.12, 35.2], [4.99, 4.13, 35.14], [1.6, 2.0, 33.98], [5.75, 2.13, 33.88], [4.17, 0.72, 31.75], [3.27, 3.82, 32.34], [2.01, 6.17, 32.77], [0.68, 4.0, 32.92], [6.7, 1.84, 30.94], [1.51, 2.06, 31.45], [6.74, 4.42, 43.55], [6.12, 7.86, 43.57], [4.97, 10.17, 42.94], [3.55, 8.15, 42.94], [8.46, 6.22, 41.99], [4.42, 6.04, 41.99], [5.08, 8.59, 40.52], [2.03, 7.71, 40.52], [6.44, 6.13, 40.67], [7.86, 8.15, 40.67], [4.3, 6.12, 39.19], [-0.03, 6.14, 39.2], [6.5, 4.59, 37.88], [6.38, 7.68, 37.88], [4.96, 10.17, 37.88], [3.55, 8.15, 37.88], [8.55, 6.15, 36.53], [4.25, 6.16, 36.54], [4.98, 8.63, 35.21], [1.78, 7.85, 34.94], [6.37, 6.15, 35.14], [7.75, 8.15, 35.14], [4.26, 6.15, 33.84], [8.4, 6.15, 33.78], [6.4, 4.51, 32.3], [6.16, 7.78, 32.21], [5.0, 10.21, 32.7], [3.42, 8.25, 32.8], [0.31, 5.57, 31.21], [3.73, 6.56, 31.22], [0.96, 8.46, 43.55], [0.34, 11.9, 43.57], [7.91, 2.08, 42.94], [6.49, 0.07, 42.94], [2.69, 10.26, 41.99], [7.25, 10.08, 41.99], [8.02, 0.51, 40.52], [4.86, 11.75, 40.52], [0.66, 10.17, 40.67], [2.19, 0.07, 40.67], [7.13, 10.16, 39.19], [2.8, 10.18, 39.2], [0.72, 8.63, 37.88], [0.6, 11.72, 37.88], [7.91, 2.09, 37.88], [6.5, 0.07, 37.88], [2.8, 10.17, 36.55], [7.08, 10.17, 36.54], [8.0, 0.45, 35.16], [4.81, 11.81, 35.03], [0.63, 10.21, 35.16], [2.21, 0.08, 35.25], [7.24, 10.05, 33.74], [2.76, 10.32, 33.8], [0.8, 8.35, 31.28], [0.76, 11.67, 32.3], [8.04, 1.97, 32.84], [6.65, 0.02, 32.63], [3.2, 9.95, 31.18], [6.91, 10.26, 31.1]], "largest_force_eV_per_A": 0.039}, "notes_on_the_results": {"warnings": ["The joined cell has rearranged, moving an atom of As in As₂Se₃ by 1.5 Å and an atom of La in LaNi₂ by 1.2 Å, and another search could end elsewhere.", "The crystals have begun to react or mix, and the values include that. These atoms have lost at least half of their shortest bonds to their own crystal, and are bonded to the other: 3 Se of As₂Se₃ (from As to Ni).", "Alone, the slab of LaNi₂ has rearranged, moving an atom of La by 3.1 Å. Its bare levels are that slab's, and the work is measured against it."]}, "run_times": ["structure search with the learned potential PET-MAD and D3 (190 atoms): 483 s on 16 vCPUs (AMD EPYC).", "r²SCAN+rVV10 potentials and edges of a bulk crystal in our DFT code (20 atoms): 7 s on 16 vCPUs (AMD EPYC).", "HSE06 band edges of a bulk crystal in our DFT code (20 atoms): 35 s on 16 vCPUs (AMD EPYC).", "r²SCAN+rVV10 relaxation of a slab in our DFT code, 2 runs (100 to 190 atoms): 224 to 1,134 s each on 16 vCPUs (Intel Xeon).", "r²SCAN+rVV10 single point of a slab in our DFT code (190 atoms): 540 s on 60 vCPUs (Intel Xeon).", "r²SCAN+rVV10 single point of a slab in our DFT code (100 atoms): 419 s on 16 vCPUs (Intel Xeon).", "r²SCAN+rVV10 relaxation of a slab in our DFT code (90 atoms): 1,705 s on 16 vCPUs (Intel Xeon).", "r²SCAN+rVV10 single point of a slab in our DFT code (90 atoms): 1,506 s on 16 vCPUs (Intel Xeon)."]}